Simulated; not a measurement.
{"material": "P6₃/mmc Hf(10-11) on P31c Si₃N₄(10-10)", "family": "metals on semiconductors and insulators", "design": {"substrate": "Si3N4 P31c", "film": "Hf", "fit": 1}, "method": "One abrupt interface between two stoichiometric slabs in vacuum, at 0 K, with the film strained to the substrate. Indices are on the axes of each space group's standard setting. Each crystal was relaxed beforehand in r²SCAN+rVV10 in VASP. The learned potential PET-MAD ranked its faces and endings, and with D3 chose the arrangement, and but for magnetic metals and some other magnets set the film's thinning and inner displacements and each slab's far face, which DFT holds as they are. r²SCAN+rVV10 in our DFT code (PAW, 480 eV, dipole correction) relaxed up to 6 Å on each side of the interface, and the same atoms of each slab alone, for up to three pairs of endings. The values are those of the pair with the highest work of separation less the cost of its two cuts, which is the potential's less what the bare slabs gain in DFT. Band edges are those of the unstrained bulk crystals in HSE06, plus any spin–orbit shift from r²SCAN in VASP, lined up by the atoms' potentials in each slab's middle, and followed to the interface along any field there.", "check_against_measurements": {"summary": "The barriers were compared with published measurements on 249 pairs, whatever face was measured and with a pair's two barriers related by its measured gap, and were 0.45 eV off for electrons and 0.53 for holes (root mean square), with the largest misses on wide gaps. Their differences between two substrates under one metal beat predicting none, though for electrons only narrowly without the gaps of over 5 eV, but those between two metals on one substrate didn't: they were 0.44 eV off against 0.38, though 70% of those measured at 0.2 eV or more had the right sign. The works were compared with those of 62 pairs, mostly from liquid drops on ceramics or glass and then raised by 28% (the median by which the solid metals' calculated surface energies exceed their liquids' measured surface tensions), and were 0.76 J/m² too high on average, most of all on nitrides, SiC and diamond, and their differences were worse than predicting none (1.04 against 0.54 J/m²). The dipole is unchecked. Where two metals' barriers were calculated to differ by 0.65 eV or more, the measured difference was typically a third of that, so a ranking of metals is the calculation's, and may not hold in real contacts. The 25 electron barriers that were calculated at 0.6 eV or less, with 1.5 eV or more for holes, were 0.5 eV too low on average. About a fifth of the library was added after this comparison: most of its magnets, ordered alloys and semimetals, every crystal of over 24 atoms, and those with Pr, Nd or a noble gas. Eleven electron barriers with those metals, seven of them Cr's, were then 0.77 eV off, or 0.43 without Cr on BN, which was 2.2 eV too low. Three more were stopped unfinished.", "properties": {"electron barrier": {"bar": "missed, with an error in a change of substrate of 0.63 eV, against a bar of 0.40 and 1.31 for predicting no change", "least_change_taken_as_resolved": "0.65 eV"}, "hole barrier": {"bar": "missed, with an error in a change of substrate of 0.80 eV, against a bar of 0.40 and 1.71 for predicting no change", "least_change_taken_as_resolved": "0.8 eV"}}, "failed": {"a barrier's change between two metals on one substrate": "an error of 0.44 eV, against a bar of 0.40 and 0.38 for predicting no change", "work of separation": "an error in a change of 1.04 J/m², against a bar of 0.45 and 0.54 for predicting no change"}}, "known_limit": "Against measurements of liquid metals on crystals with a gap, this method's works of separation did worse than predicting no change. They are those of ideal, clean faces, and can be many times the measured ones, above all on diamond, SiC and nitrides.", "warnings": ["Only those faces of Si₃N₄ that have small cells were tried, so it may have one of lower energy.", "Nothing tests how far the two crystals would react in time, or whether this interface could be grown. Other faces, endings or oxygen contents can give very different values."], "caution": "Some of these results are doubtful; see the notes after them.", "substrate": {"formula": "Si3N4", "space_group": "P31c", "lattice_lengths_A": [7.744, 7.744, 5.614], "face": "(10-10)", "cells_in_the_ending": 1, "outer_planes_before_relaxing": "N₂, Si₂N at 0.5 Å, Si at 1.1 Å, Si at 1.7 Å (the cut goes through a plane of N₄, and leaves it partly filled, with N₂)", "on_the_relaxed_bare_face": "each element's outermost atom lies at a depth of 0.0 Å for N and 0.7 Å for Si", "hse06_gap_eV": 6.14, "r2scan_rvv10_gap_without_spin_orbit_coupling_eV": 5.31, "spin_orbit_coupling_included": false, "bare_ionisation_energy_eV": 8.44, "bare_electron_affinity_eV": 2.29}, "film": {"formula": "Hf", "space_group": "P6_3/mmc", "lattice_lengths_A": [3.183, 3.183, 5.022], "face": "(10-11)", "cells_in_the_ending": 1, "outer_planes_before_relaxing": "Hf, Hf at 0.4 Å, Hf at 2.4 Å, Hf at 2.8 Å", "note": "The lattice lengths are the unstrained crystal's, and the bare levels the strained film's.", "bare_work_function_eV": 4.18}, "fit": "5 cells of Hf(10-11) on 2 of Si₃N₄(10-10), with [4-51-3] along [1-213], in 86.9 Å² and 218 atoms; the film is strained by −2.0% and −2.7% in the plane and +2.0% along its normal", "values": {"electron_barrier_eV": 3.75, "hole_barrier_eV": 2.39, "work_of_separation_J_per_m2": 4.18, "shortest_distance_across_A": 2.08, "interface_dipole_eV": -1.86}, "standard_errors": {}, "definitions": {"electron_barrier_eV": "The substrate's conduction edge less the Fermi level.", "hole_barrier_eV": "The Fermi level less the substrate's valence edge.", "work_of_separation_J_per_m2": "The energy to part the interface into two relaxed slabs, with the film still strained.", "shortest_distance_across_A": "The shortest distance between an atom of the substrate and one of the film.", "interface_dipole_eV": "How far joining raises the film's levels against the substrate's, from where a common vacuum level puts them."}, "search": ["the learned potential PET-MAD, with D3's dispersion, relaxed 32 placings of 2 pairs of endings, and has a work of separation of 4.17 J/m² for this one", "Si₃N₄ ends, before relaxing and in one cell of its face, in N₂, Si₂N at 0.5 Å, Si at 1.1 Å, Si at 1.7 Å (the cut goes through a plane of N₄, and leaves it partly filled, with N₂)", "Hf ends, before relaxing and in one cell of its face, in Hf, Hf at 0.4 Å, Hf at 2.4 Å, Hf at 2.8 Å"], "other_endings": ["in the same DFT with Si₃N₄ ending in Si, SiN at 0.7 Å, N₄ at 1.2 Å, Si at 1.7 Å (the cut goes through a plane of Si₂, and leaves it partly filled, with Si), which ranks 0.67 J/m² behind: electron barrier 3.36 eV, hole barrier 2.79 eV, dipole +0.31 eV and work of separation 3.29 J/m², with a bare ionisation energy of 6.66 eV for Si₃N₄ and Hf–N nearest across (its joined cell's furthest atom, of Hf, moved 1.72 Å; less sure, for states deep in a bare slab's gap and a rearranged joined cell)"], "bonding": "shortest distance across 2.08 Å (Hf–N, the film's atom first); contacts within 1.17 times their covalent radii and 0.7 Å of both atoms' shortest: Hf–N 15.0 per nm² at 2.08–2.44 Å, Hf–Si 11.5 per nm² at 2.58–2.94 Å", "structure": {"cell_A": [[5.614, 7.744, 0.0], [-5.614, 7.744, 0.0], [0.0, 0.0, 44.8]], "symbols": "N N N Si Si Si Si N N N N N Si Si Si Si N N N N N Si Si Si Si N N N N N N Si Si Si Si N N N N N Si Si Si Si N N N N N Si Si Si Si N N N N N N Si Si Si Si N N N N N Si Si Si Si N N N N N Si Si Si Si N N N N N N Si Si Si Si N N N N N Si Si Si Si N N N N N Si Si Si Si N N N N N N Si Si Si Si N N N N N Si Si Si Si N N N N N Si Si Si Si N N N N N N Si Si Si Si N N N N N Si Si Si Si N N N N N Si Si Si Si N N N Hf Hf Hf Hf Hf Hf Hf Hf Hf Hf Hf Hf Hf Hf Hf Hf Hf Hf Hf Hf Hf Hf Hf Hf Hf Hf Hf Hf Hf Hf Hf Hf Hf Hf Hf Hf Hf Hf Hf Hf Hf Hf Hf Hf Hf Hf Hf Hf Hf Hf", "substrate_atoms": 168, "positions_from_the_learned_potential_A": [[2.78, 3.97, 7.14], [0.84, 6.24, 6.56], [-4.1, 9.03, 6.74], [0.68, 7.75, 7.25], [1.84, 5.33, 7.44], [1.75, 2.57, 7.75], [-1.45, 11.32, 8.41], [0.14, 2.8, 8.65], [-2.6, 10.15, 8.95], [-0.17, 7.74, 8.79], [1.54, 5.55, 9.12], [-1.34, 12.81, 9.31], [-0.02, 13.92, 9.57], [-0.03, 9.18, 9.84], [2.8, 5.23, 10.23], [-2.83, 9.98, 10.6], [-4.17, 8.93, 10.81], [-1.27, 9.4, 11.1], [2.49, 3.85, 11.2], [0.18, 6.54, 11.26], [2.99, 6.52, 11.35], [1.59, 7.45, 11.71], [4.45, 6.43, 12.3], [-1.17, 9.37, 12.84], [2.81, 4.09, 12.87], [-1.28, 12.64, 13.12], [-2.59, 10.2, 13.4], [1.64, 7.74, 13.42], [4.45, 7.74, 13.42], [0.22, 2.45, 13.44], [1.53, 4.9, 13.73], [-0.0, 11.84, 13.97], [-3.97, 9.37, 14.0], [1.64, 6.43, 14.54], [4.45, 7.43, 15.12], [0.22, 6.5, 15.53], [3.02, 6.54, 15.55], [-0.32, 11.62, 15.66], [-4.08, 9.43, 15.73], [-1.28, 8.9, 16.04], [-0.0, 10.05, 16.31], [-0.0, 12.97, 16.69], [-2.81, 9.09, 16.86], [2.81, 6.17, 17.24], [1.53, 5.03, 17.51], [-1.28, 13.3, 17.82], [2.49, 7.74, 17.89], [0.22, 2.66, 17.99], [-2.59, 10.37, 18.01], [1.64, 3.56, 18.43], [-1.17, 10.3, 19.01], [-1.17, 13.24, 19.55], [-2.81, 7.97, 19.58], [-1.28, 8.77, 19.82], [3.02, 6.32, 20.11], [1.64, 3.87, 20.13], [-1.16, 11.62, 20.13], [0.22, 6.32, 20.15], [-4.08, 8.77, 20.43], [-0.0, 7.97, 20.68], [1.64, 5.5, 20.71], [1.65, 2.56, 21.25], [-1.16, 11.32, 21.83], [0.24, 2.65, 22.24], [-2.59, 10.42, 22.3], [-0.32, 7.7, 22.35], [1.54, 5.51, 22.46], [-1.27, 12.8, 22.75], [-0.01, 13.96, 23.03], [0.03, 9.05, 23.33], [2.84, 5.26, 23.6], [-2.75, 10.02, 23.98], [-4.07, 8.94, 24.31], [-1.22, 9.32, 24.48], [2.71, 3.87, 24.72], [0.21, 6.43, 24.72], [2.99, 6.6, 24.68], [1.58, 7.44, 25.27], [4.38, 6.77, 25.68], [-0.77, 9.07, 26.13], [-2.31, 11.82, 26.34], [-1.3, 13.19, 26.79], [-1.37, 10.47, 26.91], [-1.27, 7.53, 26.79], [-2.83, 3.97, 7.14], [0.84, 13.99, 6.56], [1.52, 9.03, 6.74], [-4.94, 7.75, 7.25], [-3.77, 5.33, 7.44], [1.75, 10.31, 7.75], [-1.45, 3.57, 8.41], [0.14, 10.54, 8.65], [3.02, 10.15, 8.95], [5.45, 7.74, 8.79], [1.54, 13.3, 9.12], [-1.34, 5.07, 9.31], [-0.02, 6.18, 9.57], [-0.03, 1.43, 9.84], [-2.82, 5.23, 10.23], [2.79, 9.98, 10.6], [1.44, 8.93, 10.81], [4.35, 9.4, 11.1], [2.49, 11.59, 11.2], [0.18, 14.29, 11.26], [-2.62, 6.52, 11.35], [-4.03, 7.45, 11.71], [-1.17, 6.43, 12.3], [-1.17, 1.63, 12.84], [-2.81, 4.09, 12.87], [-1.28, 4.9, 13.12], [3.02, 10.2, 13.4], [-3.97, 7.74, 13.42], [-1.16, 7.74, 13.42], [0.22, 10.2, 13.44], [1.53, 12.64, 13.73], [-0.0, 4.09, 13.97], [1.64, 9.37, 14.0], [-3.97, 6.43, 14.54], [-1.17, 7.43, 15.12], [0.22, 14.24, 15.53], [-2.59, 6.54, 15.55], [-0.32, 3.87, 15.66], [1.53, 9.43, 15.73], [4.34, 8.9, 16.04], [-0.0, 2.3, 16.31], [-0.0, 5.22, 16.69], [2.81, 9.09, 16.86], [-2.81, 6.17, 17.24], [1.53, 12.77, 17.51], [-1.28, 5.56, 17.82], [-3.12, 7.74, 17.89], [0.22, 10.41, 17.99], [3.02, 10.37, 18.01], [1.64, 11.3, 18.43], [-1.17, 2.56, 19.01], [-1.17, 5.5, 19.55], [2.81, 7.97, 19.58], [4.34, 8.77, 19.82], [-2.59, 6.32, 20.11], [1.64, 11.62, 20.13], [-1.16, 3.87, 20.13], [0.22, 14.07, 20.15], [1.53, 8.77, 20.43], [-0.0, 0.22, 20.68], [-3.97, 5.5, 20.71], [1.63, 10.3, 21.22], [-1.16, 3.55, 21.81], [0.21, 10.36, 22.22], [3.02, 10.39, 22.2], [5.29, 7.79, 22.38], [1.5, 13.34, 22.42], [-1.3, 5.01, 22.75], [0.01, 6.13, 23.01], [0.03, 1.4, 23.41], [-2.86, 5.22, 23.51], [2.76, 10.01, 23.86], [1.53, 8.84, 24.16], [-1.28, 1.87, 24.46], [2.32, 11.58, 24.47], [0.18, 14.35, 24.72], [-2.67, 6.43, 24.74], [-4.0, 7.44, 25.31], [-1.22, 6.25, 25.67], [-1.12, 2.1, 26.18], [2.54, 11.9, 26.12], [-1.37, 4.74, 26.52], [2.83, 10.34, 26.9], [4.48, 8.15, 26.71], [3.74, 7.24, 38.24], [-4.43, 7.24, 37.92], [-0.61, 1.05, 35.94], [-3.23, 8.79, 35.51], [-4.96, 7.24, 33.4], [3.65, 8.79, 33.05], [-3.71, 8.76, 31.0], [4.92, 7.25, 30.54], [3.16, 8.78, 28.38], [0.55, 1.03, 28.01], [-1.87, 2.59, 38.24], [1.18, 2.6, 37.92], [-0.61, 4.15, 35.94], [2.38, 4.14, 35.51], [0.65, 2.6, 33.4], [-1.97, 4.15, 33.05], [1.91, 4.15, 31.02], [-0.66, 2.58, 30.43], [-2.34, 4.2, 28.61], [0.49, 4.07, 27.58], [-1.87, 5.69, 38.24], [1.18, 5.69, 37.92], [-0.61, 7.25, 35.94], [2.38, 7.24, 35.51], [0.65, 5.7, 33.4], [-1.97, 7.24, 33.05], [1.93, 7.26, 30.98], [-0.63, 5.74, 30.48], [-2.52, 7.29, 28.47], [0.53, 7.52, 28.11], [-1.87, 8.79, 38.24], [1.18, 8.79, 37.92], [-0.61, 10.35, 35.94], [2.38, 10.34, 35.51], [0.65, 8.79, 33.4], [-1.97, 10.34, 33.05], [1.92, 10.31, 30.9], [-0.72, 8.8, 30.58], [-2.55, 10.37, 28.66], [0.63, 10.5, 27.86], [-1.87, 11.89, 38.24], [1.18, 11.89, 37.92], [-0.61, 13.44, 35.94], [-3.23, 5.69, 35.51], [0.65, 11.89, 33.4], [3.65, 5.69, 33.05], [-3.68, 5.7, 30.95], [-0.72, 11.93, 30.56], [2.99, 5.68, 28.54], [0.48, 13.43, 28.06]], "relaxed_positions_A": [[2.78, 3.97, 7.14], [0.84, 6.24, 6.56], [-4.1, 9.03, 6.74], [0.68, 7.75, 7.25], [1.84, 5.33, 7.44], [1.75, 2.57, 7.75], [-1.45, 11.32, 8.41], [0.14, 2.8, 8.65], [-2.6, 10.15, 8.95], [-0.17, 7.74, 8.79], [1.54, 5.55, 9.12], [-1.34, 12.81, 9.31], [-0.02, 13.92, 9.57], [-0.03, 9.18, 9.84], [2.8, 5.23, 10.23], [-2.83, 9.98, 10.6], [-4.17, 8.93, 10.81], [-1.27, 9.4, 11.1], [2.49, 3.85, 11.2], [0.18, 6.54, 11.26], [2.99, 6.52, 11.35], [1.59, 7.45, 11.71], [4.45, 6.43, 12.3], [-1.17, 9.37, 12.84], [2.81, 4.09, 12.87], [-1.28, 12.64, 13.12], [-2.59, 10.2, 13.4], [1.64, 7.74, 13.42], [4.45, 7.74, 13.42], [0.22, 2.45, 13.44], [1.53, 4.9, 13.73], [-0.0, 11.84, 13.97], [-3.97, 9.37, 14.0], [1.64, 6.43, 14.54], [4.45, 7.43, 15.12], [0.22, 6.5, 15.53], [3.02, 6.54, 15.55], [-0.32, 11.62, 15.66], [-4.08, 9.43, 15.73], [-1.28, 8.9, 16.04], [-0.0, 10.05, 16.31], [-0.0, 12.97, 16.69], [-2.81, 9.09, 16.86], [2.81, 6.17, 17.24], [1.53, 5.03, 17.51], [-1.28, 13.3, 17.82], [2.49, 7.74, 17.89], [0.22, 2.66, 17.99], [-2.59, 10.37, 18.01], [1.64, 3.56, 18.43], [-1.17, 10.3, 19.01], [-1.17, 13.24, 19.55], [-2.81, 7.97, 19.58], [-1.28, 8.77, 19.82], [3.02, 6.32, 20.11], [1.64, 3.87, 20.13], [-1.16, 11.62, 20.13], [0.22, 6.32, 20.15], [-4.08, 8.77, 20.43], [-0.0, 7.97, 20.68], [1.64, 5.5, 20.71], [1.65, 2.56, 21.26], [-1.16, 11.32, 21.84], [0.24, 2.65, 22.24], [-2.58, 10.42, 22.3], [-0.31, 7.7, 22.35], [1.54, 5.51, 22.46], [-1.27, 12.81, 22.75], [-0.02, 13.97, 23.04], [0.03, 9.05, 23.35], [2.83, 5.27, 23.61], [-2.74, 10.02, 23.99], [-4.07, 8.94, 24.29], [-1.22, 9.32, 24.49], [2.73, 3.87, 24.71], [0.16, 6.41, 24.72], [2.99, 6.61, 24.69], [1.54, 7.41, 25.3], [4.36, 6.77, 25.71], [-0.74, 9.08, 26.14], [-2.34, 11.82, 26.35], [-1.34, 13.19, 26.82], [-1.33, 10.51, 26.91], [-1.31, 7.56, 26.78], [-2.83, 3.97, 7.14], [0.84, 13.99, 6.56], [1.52, 9.03, 6.74], [-4.94, 7.75, 7.25], [-3.77, 5.33, 7.44], [1.75, 10.31, 7.75], [-1.45, 3.57, 8.41], [0.14, 10.54, 8.65], [3.02, 10.15, 8.95], [5.45, 7.74, 8.79], [1.54, 13.3, 9.12], [-1.34, 5.07, 9.31], [-0.02, 6.18, 9.57], [-0.03, 1.43, 9.84], [-2.82, 5.23, 10.23], [2.79, 9.98, 10.6], [1.44, 8.93, 10.81], [4.35, 9.4, 11.1], [2.49, 11.59, 11.2], [0.18, 14.29, 11.26], [-2.62, 6.52, 11.35], [-4.03, 7.45, 11.71], [-1.17, 6.43, 12.3], [-1.17, 1.63, 12.84], [-2.81, 4.09, 12.87], [-1.28, 4.9, 13.12], [3.02, 10.2, 13.4], [-3.97, 7.74, 13.42], [-1.16, 7.74, 13.42], [0.22, 10.2, 13.44], [1.53, 12.64, 13.73], [-0.0, 4.09, 13.97], [1.64, 9.37, 14.0], [-3.97, 6.43, 14.54], [-1.17, 7.43, 15.12], [0.22, 14.24, 15.53], [-2.59, 6.54, 15.55], [-0.32, 3.87, 15.66], [1.53, 9.43, 15.73], [4.34, 8.9, 16.04], [-0.0, 2.3, 16.31], [-0.0, 5.22, 16.69], [2.81, 9.09, 16.86], [-2.81, 6.17, 17.24], [1.53, 12.77, 17.51], [-1.28, 5.56, 17.82], [-3.12, 7.74, 17.89], [0.22, 10.41, 17.99], [3.02, 10.37, 18.01], [1.64, 11.3, 18.43], [-1.17, 2.56, 19.01], [-1.17, 5.5, 19.55], [2.81, 7.97, 19.58], [4.34, 8.77, 19.82], [-2.59, 6.32, 20.11], [1.64, 11.62, 20.13], [-1.16, 3.87, 20.13], [0.22, 14.07, 20.15], [1.53, 8.77, 20.43], [-0.0, 0.22, 20.68], [-3.97, 5.5, 20.71], [1.63, 10.3, 21.23], [-1.17, 3.54, 21.82], [0.21, 10.36, 22.22], [3.02, 10.38, 22.22], [5.3, 7.79, 22.38], [1.49, 13.33, 22.42], [-1.32, 5.01, 22.74], [-0.01, 6.13, 23.02], [0.03, 1.4, 23.42], [-2.87, 5.22, 23.52], [2.76, 10.01, 23.89], [1.53, 8.85, 24.19], [-1.27, 1.89, 24.48], [2.34, 11.58, 24.49], [0.16, 14.37, 24.73], [-2.69, 6.44, 24.74], [-4.01, 7.46, 25.32], [-1.25, 6.25, 25.69], [-1.08, 2.09, 26.21], [2.5, 11.87, 26.16], [-1.43, 4.78, 26.6], [2.84, 10.3, 26.91], [4.51, 8.15, 26.75], [3.76, 7.25, 38.24], [-4.41, 7.25, 37.92], [-0.6, 1.06, 35.94], [-3.22, 8.8, 35.52], [-4.94, 7.26, 33.4], [3.66, 8.8, 33.05], [-3.7, 8.79, 31.02], [4.98, 7.22, 30.59], [3.2, 8.74, 28.42], [0.58, 1.03, 28.1], [-1.85, 2.61, 38.24], [1.2, 2.61, 37.92], [-0.6, 4.16, 35.94], [2.4, 4.16, 35.52], [0.67, 2.61, 33.4], [-1.95, 4.16, 33.05], [1.9, 4.15, 30.98], [-0.66, 2.57, 30.52], [-2.33, 4.23, 28.62], [0.51, 4.03, 27.66], [-1.85, 5.7, 38.24], [1.2, 5.7, 37.92], [-0.6, 7.26, 35.94], [2.4, 7.25, 35.52], [0.67, 5.71, 33.4], [-1.95, 7.25, 33.05], [1.95, 7.28, 30.98], [-0.62, 5.76, 30.56], [-2.52, 7.28, 28.46], [0.53, 7.47, 28.07], [-1.85, 8.8, 38.24], [1.2, 8.8, 37.92], [-0.6, 10.36, 35.94], [2.4, 10.35, 35.52], [0.67, 8.8, 33.4], [-1.95, 10.35, 33.05], [1.93, 10.34, 30.94], [-0.66, 8.8, 30.58], [-2.48, 10.35, 28.64], [0.73, 10.39, 27.95], [-1.85, 11.9, 38.24], [1.2, 11.9, 37.92], [-0.6, 13.45, 35.94], [-3.22, 5.7, 35.52], [0.67, 11.9, 33.4], [3.66, 5.7, 33.05], [-3.66, 5.73, 30.95], [-0.67, 11.93, 30.59], [3.0, 5.67, 28.55], [0.49, 13.36, 28.13]], "largest_force_eV_per_A": 0.05}, "notes_on_the_results": {"warnings": ["Si₃N₄'s bare levels, and so the dipole, are those of its partly filled plane, and may be far from a real surface's. So may the line-up, where the crystals hardly bond.", "The joined cell has rearranged, moving an atom of N in Si₃N₄ by 1.3 Å, and another search could end elsewhere.", "Alone, the slab of Si₃N₄ has rearranged, moving an atom of N by 1.2 Å. Its bare levels are that slab's, and the work is measured against it."]}, "run_times": ["structure search with the learned potential PET-MAD and D3 (218 atoms): 604 s on 16 vCPUs (Intel Xeon).", "r²SCAN+rVV10 potentials and edges of a bulk crystal in our DFT code (28 atoms): 8 s on 16 vCPUs (AMD EPYC).", "HSE06 band edges of a bulk crystal in our DFT code (28 atoms): 12 s on 16 vCPUs (AMD EPYC).", "r²SCAN+rVV10 relaxation of a slab in our DFT code, 7 runs (50 to 218 atoms): 78 to 3,681 s each on 16 vCPUs (AMD EPYC, Intel Xeon).", "r²SCAN+rVV10 single point of a slab in our DFT code, 5 runs (50 to 218 atoms): 104 to 697 s each on 16 vCPUs (AMD EPYC)."]}